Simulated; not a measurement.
{"subject": "Diffusion of H as an interstitial along the coincidence interface of Si-terminated NiSi2(111) with N-terminated TiN(111)", "series": ["Interstitials diffusing along the coincidence interface of Si-terminated NiSi2(111) with N-terminated TiN(111), in which the moving element changes", "Diffusion of H as an interstitial along interfaces of NiSi2 (fluorite), in which the liner or cap changes"], "method": "Plane-wave PAW r²SCAN, at a cutoff of 510 eV, with no spin–orbit coupling, zero-point energy, tunnelling or entropy. The periodic cell has 192 sites and one defect, 10.1 Å from its images. Its size is fixed, as are the atoms at its second interface, 16.2 Å away through the NiSi2 and 8.7 Å on the other side. The perfect crystal's cell has 96 sites, and meshes that are about as dense. A learned potential proposed the defect's forms and the hops between them, some of several atoms at once, from 4.5 Å into the NiSi2, where heights are negative, to 1.0 Å beyond the interface. The guest wasn't tried on the sites of the TiN or inside that, where it may lie lower. An optimiser of ours then relaxed on r²SCAN's forces the forms that might be lowest, and the forms and saddles of the lowest routes, aiming at 0.03 eV/Å, on 4 k-points and with a Gaussian smearing of 0.25 eV. Those runs had no spin. Hops in which atoms pass from site to site in a ring round the cell, or that take an antisite about half its width from the rest of the defect, were left out. Each relaxed hop was traced from end to end, in steps that move no atom by more than about 0.7 Å, so a short one may have no points but its ends and its top. No frequencies were calculated. Each energy is a single point on 27 k-points, with a search for lower electronic states, extrapolated from a smearing of 0.15 eV. There the program solves a few k-points and interpolates to the rest, and the search's trials take a coarser mesh. The other methods are such single points on r²SCAN's deciding structures, on 27 k-points, scaled to their own volume of NiSi2: PBEsol (480 eV, lengths × 1.0007) and RPBE (480 eV, lengths × 1.0174). Lengths, charges and moments are r²SCAN's. A route is a chain of hops that carries H on without end, at least partly along the named direction, and its migration barrier is its highest point over that defect's lowest form. Each migration barrier counts from the lowest state in its own cell, so where the interface binds the mover it can have a higher one than the crystal and still carry more.", "known_errors": "In random cases without a gap, a second search, twice as hard and on another potential, changed the easiest direction's value by 0.03 eV on average (2% of the mean value), and by over 0.1 eV in 4 of 32, and the other direction's by 0.02 eV on average (1% of the mean value), and by over 0.1 eV in 3 of 32. In tests, mostly of metals' grain boundaries, a new search in a cell of about twice the area changed the easiest direction's value by 0.15 eV on average (8% of the mean value), and by over 0.1 eV in 7 of 12, and the other direction's by 0.13 eV on average (6% of the mean value), and by over 0.1 eV in 3 of 11. One ordered boundary or interface at 0 K isn't a real one, which is more disordered and has many routes. ", "lab_check": "This sort missed its lab check, of activation energies along wires' interfaces. Differences between liners or caps were off by 0.39 eV, or 128% of their measured size. Real liners and caps are often amorphous, and ours are crystals.", "clean_interface": {"method": "r²SCAN", "surface_cells_of_wire_and_partner": [7, 12], "angle_between_their_shortest_lattice_vectors_deg": 10.9, "wire_strain_percent": 0, "partner_principal_strains_percent": [-2.8, -2.8], "wire_thickness_A": 16.2, "partner_thickness_A": 8.8, "wire_atoms_in_a_full_layer": 21, "wire_atoms_added_at_the_interface": 3, "wires_outer_layers": [{"atoms": 24, "spacing_from_the_partners_first_layer_A": 2.59}], "pairs_across_the_interface": {"Ni-N": {"shortest_A": 3.07}, "Ni-Ti": {"shortest_A": 3.98}, "Si-N": {"shortest_A": 1.75, "within_2.18_A": {"pairs_per_nm2": 18.2, "mean_A": 1.8}}, "Si-Ti": {"shortest_A": 2.71, "within_3.25_A": {"pairs_per_nm2": 17.1, "mean_A": 2.85}}}, "a_layer_of_the_wire": "It has 3 planes, over which its values are means. The outermost plane is 1.34 Å from the partner's first layer.", "work_of_parting_one_layer_within_the_wire_J_m2": 2.46, "doubts": ["Some of these results are doubtful; see the notes after them."], "found_by": "learned potentials' searches over translations and the number of the wire's formula units, with the lowest forms relaxed in r²SCAN. The orientation and termination were chosen, and the interface was kept sharp.", "antisites": "The clean interface already has Si on a site of the crystal's Ni (1.7 Å from the plane) and Ni on a site of the crystal's Si (4.1 Å from the plane). Sites here are named by their atoms in the clean cell. So a guest or vacancy in such an atom's place is really on the other sublattice, and its binding includes that antisite's removal, while the other element in its place restores the crystal's order.", "notes_on_the_results": {"doubts": ["At this strain the bare N-terminated face is metastable. "]}}, "in_the_perfect_crystal": [{"defect": "H as an interstitial", "searched": {"PET-MAD": {"starts": 23, "forms": 2, "paths": 21}, "r²SCAN": {"forms": 2, "paths": 2, "further_tops_looked_at": 3}}, "forms": [{"form": "A", "H": {"neighbours_A": {"Si": [1.77]}, "next_atom_beyond_those_A": 2.24, "Voronoi_volume_A3": 9.3, "Bader_charge_e": -0.55}, "over_the_lowest_form_eV": {"r²SCAN": 0.0}}, {"form": "B", "H": {"neighbours_A": {"Ni": [1.57], "Si": [1.64, 1.64]}, "next_atom_beyond_those_A": 2.31, "Voronoi_volume_A3": 9.8, "Bader_charge_e": -0.72}, "over_the_lowest_form_eV": {"r²SCAN": 0.21}}], "main_hops": [{"hop": 1, "between_forms": ["B", "B"], "atoms_that_move_A": [["H", 2.16]], "H_at_the_top": {"neighbours_A": {"Ni": [1.48], "Si": [1.91, 1.96, 2.1, 2.15]}, "next_atom_beyond_those_A": 2.81, "Voronoi_volume_A3": 9.0, "Bader_charge_e": -0.34}, "top_over_its_two_ends_eV": {"r²SCAN": [0.02, 0.02]}, "top_over_the_lowest_form_eV": {"r²SCAN": 0.23}}, {"hop": 2, "between_forms": ["B", "B"], "atoms_that_move_A": [["H", 0.73]], "H_at_the_top": {"neighbours_A": {"Si": [1.62, 1.62], "Ni": [1.86, 1.86]}, "next_atom_beyond_those_A": 3.01, "Voronoi_volume_A3": 9.7, "Bader_charge_e": -0.67}, "top_over_its_two_ends_eV": {"r²SCAN": [0.06, 0.06]}, "top_over_the_lowest_form_eV": {"r²SCAN": 0.28}}], "lowest_route_in_any_direction": {"hops_in_a_repeat": 3, "repeat_A": 3.8, "highest_hop": 2, "migration_barrier_eV": {"r²SCAN": 0.28, "PBEsol": 0.41, "RPBE": 0.18}}}], "at_the_interface": [{"defect": "H as an interstitial", "searched": {"PET-MAD": {"starts": 224, "forms": 79, "paths": 479}, "r²SCAN": {"forms": 12, "paths": 7, "further_tops_looked_at": 3}}, "forms": [{"form": "A", "H": {"height_A": -0.19, "neighbours_A": {"N": [1.04]}, "next_atom_beyond_those_A": 2.16, "Voronoi_volume_A3": 10.5, "Bader_charge_e": 0.37}, "over_the_lowest_form_eV": {"r²SCAN": 0.0}}, {"form": "B", "H": {"height_A": -0.09, "neighbours_A": {"N": [1.04]}, "next_atom_beyond_those_A": 2.25, "Voronoi_volume_A3": 10.4, "Bader_charge_e": 0.39}, "over_the_lowest_form_eV": {"r²SCAN": 0.04}}, {"form": "C", "H": {"height_A": -1.19, "neighbours_A": {"Si": [1.61], "Ni": [1.62]}, "next_atom_beyond_those_A": 2.01, "Voronoi_volume_A3": 10.3, "Bader_charge_e": -0.58}, "over_the_lowest_form_eV": {"r²SCAN": 0.33}}, {"form": "D", "H": {"height_A": -1.0, "neighbours_A": {"Ni": [1.52], "Si": [1.72]}, "next_atom_beyond_those_A": 2.29, "Voronoi_volume_A3": 10.5, "Bader_charge_e": -0.45}, "over_the_lowest_form_eV": {"r²SCAN": 0.33}}, {"form": "E", "H": {"height_A": -1.1, "neighbours_A": {"Ni": [1.54], "Si": [1.62]}, "next_atom_beyond_those_A": 2.17, "Voronoi_volume_A3": 10.2, "Bader_charge_e": -0.53}, "over_the_lowest_form_eV": {"r²SCAN": 0.43}}, {"form": "F", "H": {"height_A": -1.62, "neighbours_A": {"Ni": [1.56, 1.59]}, "next_atom_beyond_those_A": 1.9, "Voronoi_volume_A3": 8.8, "Bader_charge_e": -0.26}, "over_the_lowest_form_eV": {"r²SCAN": 0.53}}, {"form": "G", "H": {"height_A": -1.52, "neighbours_A": {"Ni": [1.58, 1.6]}, "next_atom_beyond_those_A": 1.96, "Voronoi_volume_A3": 9.1, "Bader_charge_e": -0.23}, "over_the_lowest_form_eV": {"r²SCAN": 0.53}}], "main_hops": [{"hop": 1, "between_forms": ["E", "G"], "atoms_that_move_A": [["H", 1.58]], "H_at_the_top": {"height_A": -1.37, "neighbours_A": {"Ni": [1.49]}, "next_atom_beyond_those_A": 1.97, "Voronoi_volume_A3": 9.6, "Bader_charge_e": -0.21}, "top_over_its_two_ends_eV": {"r²SCAN": [0.28, 0.18]}, "top_over_the_lowest_form_eV": {"r²SCAN": 0.71}}, {"hop": 2, "between_forms": ["G", "F"], "atoms_that_move_A": [["H", 2.5]], "H_at_the_top": {"height_A": -1.5, "neighbours_A": {"Ni": [1.49]}, "next_atom_beyond_those_A": 1.87, "Voronoi_volume_A3": 9.2, "Bader_charge_e": -0.29}, "top_over_its_two_ends_eV": {"r²SCAN": [0.24, 0.24]}, "top_over_the_lowest_form_eV": {"r²SCAN": 0.78}}, {"hop": 3, "between_forms": ["C", "F"], "atoms_that_move_A": [["H", 1.65]], "H_at_the_top": {"height_A": -1.53, "neighbours_A": {"Ni": [1.49]}, "next_atom_beyond_those_A": 1.93, "Voronoi_volume_A3": 9.3, "Bader_charge_e": -0.26}, "top_over_its_two_ends_eV": {"r²SCAN": [0.47, 0.26]}, "top_over_the_lowest_form_eV": {"r²SCAN": 0.79}}, {"hop": 4, "between_forms": ["C", "D"], "atoms_that_move_A": [["H", 2.29]], "H_at_the_top": {"height_A": -1.66, "neighbours_A": {"Si": [1.63, 1.92], "Ni": [1.97, 1.99]}, "next_atom_beyond_those_A": 2.67, "Voronoi_volume_A3": 10.7, "Bader_charge_e": -0.55}, "top_over_its_two_ends_eV": {"r²SCAN": [0.49, 0.48]}, "top_over_the_lowest_form_eV": {"r²SCAN": 0.82}}], "lowest_route_along_[-101]": {"hops_in_a_repeat": 7, "repeat_A": {"[-101]": 1.9, "[1-21]": 9.89}, "highest_hop": 4, "migration_barrier_eV": {"r²SCAN": 0.82, "PBEsol": 0.88, "RPBE": 0.78}}, "lowest_route_along_[1-21]": {"hops_in_a_repeat": 7, "repeat_A": {"[-101]": 1.9, "[1-21]": 9.89}, "highest_hop": 4, "migration_barrier_eV": {"r²SCAN": 0.82, "PBEsol": 0.88, "RPBE": 0.78}}}], "result": {"in the perfect crystal": {"migration_barrier_eV": {"r²SCAN": 0.28, "PBEsol": 0.41, "RPBE": 0.18}}, "along [-101]": {"migration_barrier_eV": {"r²SCAN": 0.82, "PBEsol": 0.88, "RPBE": 0.78}}, "along [1-21]": {"migration_barrier_eV": {"r²SCAN": 0.82, "PBEsol": 0.88, "RPBE": 0.78}}, "segregation_energy_eV_negative_if_bound": {"r²SCAN": -1.77, "PBEsol": -1.63, "RPBE": -1.62}, "easiest_top_over_the_lowest_state_in_the_perfect_crystal_eV": {"r²SCAN": -0.95, "PBEsol": -0.75, "RPBE": -0.84}, "easiest_direction_less_the_perfect_crystal_eV": {"r²SCAN": 0.54, "PBEsol": 0.48, "RPBE": 0.61}, "agreement": "The methods agree on the sign. In r²SCAN, PBEsol and RPBE the migration barrier is higher along the interface. They span 0.13 eV, or 21% of the largest.", "with_the_segregation_energy_counted": {"about": "That difference plus the segregation energy is the change in the activation energy of the flux that this defect carries, while it's dilute and in equilibrium with the perfect crystal. A strongly bound one soon fills its sites, and then gains less. Another defect may carry more.", "easiest_direction_less_the_perfect_crystal_eV": {"r²SCAN": -1.23, "PBEsol": -1.16, "RPBE": -1.01}, "agreement": "The methods agree on the sign. In r²SCAN, PBEsol and RPBE that flux has a lower activation energy along the interface. They span 0.22 eV, or 18% of the largest."}, "log10_rates": {"about": "The common logarithm of (kT/h) exp(−E/kT), per second, with that migration barrier as E. The prefactor is assumed, and entropies and correlation are left out, so it may be off by a few powers of ten. It's for a defect that is already there.", "at_100_C": {"easiest direction": {"r²SCAN": 1.8, "PBEsol": 1.0, "RPBE": 2.4, "spread": 1.4}, "perfect crystal": {"r²SCAN": 9.1, "PBEsol": 7.4, "RPBE": 10.5, "spread": 3.1}}, "at_400_C": {"easiest direction": {"r²SCAN": 7.0, "PBEsol": 6.6, "RPBE": 7.3, "spread": 0.7}, "perfect crystal": {"r²SCAN": 11.1, "PBEsol": 10.1, "RPBE": 11.8, "spread": 1.7}}}}, "structures": {"of": "H as an interstitial, at the interface, relaxed in r²SCAN", "cell_A": [[9.52, 3.2978, 0.0], [-7.616, 6.5957, 0.0], [-0.0159, -0.3525, 24.9285]], "interface_at_z_A": 12.46, "symbols": "Si Si Si Si Si Si Si Ni Ni Ni Ni Ni Ni Ni Si Si Si Si Si Si Si Ti Ti Ti Ti Ti Ti Ti Ti Ti Ti Ti Ti N N N N N N N N N N N N Si Si Si Si Si Si Si Ni Ni Ni Ni Ni Ni Ni Si Si Si Si Si Si Si Si Si Si Si Si Si Si Ni Ni Ni Ni Ni Ni Ni Si Si Si Si Si Si Si Si Si Si Si Si Si Si Ni Ni Ni Ni Ni Ni Ni Si Si Si Si Si Si Si Si Si Si Si Si Si Si Ni Ni Ni Ni Ni Ni Ni Si Si Si Si Si Si Si N N N N N N N N N N N N Ti Ti Ti Ti Ti Ti Ti Ti Ti Ti Ti Ti N N N N N N N N N N N N Ti Ti Ti Ti Ti Ti Ti Ti Ti Ti Ti Ti N N N N N N N N N N N N Si Ni Si H", "lowest_form_A": [[1.0, 1.16, 21.71], [-1.19, 4.04, 21.7], [-3.01, 7.75, 22.14], [2.37, 4.49, 21.7], [0.58, 7.6, 22.14], [6.54, 4.21, 22.14], [-4.98, 4.33, 21.5], [8.43, 3.16, 22.92], [-3.13, 3.18, 22.68], [-4.91, 6.49, 22.68], [0.74, 3.22, 22.9], [-1.25, 6.49, 22.94], [4.56, 3.31, 22.92], [2.63, 6.59, 22.68], [-1.14, 2.09, 23.43], [-3.08, 5.34, 23.52], [2.66, 2.15, 23.44], [0.7, 5.42, 23.44], [6.45, 2.12, 23.49], [4.48, 5.47, 23.52], [2.72, 8.74, 23.53], [-2.5, 2.22, 19.36], [-6.32, 5.46, 19.35], [0.31, 1.66, 19.23], [-0.45, 4.38, 19.2], [-3.35, 4.91, 19.34], [3.21, 0.94, 19.36], [2.29, 3.66, 19.22], [-1.45, 7.04, 19.39], [5.09, 3.2, 19.42], [4.21, 5.91, 19.36], [1.45, 6.53, 19.36], [8.03, 2.76, 19.42], [-0.89, 2.81, 20.39], [-4.71, 5.87, 20.61], [1.9, 2.04, 20.4], [1.16, 4.83, 20.39], [-1.69, 5.34, 20.52], [4.81, 1.48, 20.46], [3.75, 4.26, 20.56], [0.18, 7.63, 20.46], [6.7, 3.86, 20.46], [-3.79, 3.32, 20.61], [3.06, 7.09, 20.62], [0.1, 0.09, 20.56], [-4.93, 6.85, 0.06], [0.76, 3.58, 0.18], [-1.18, 6.83, 0.21], [4.53, 3.63, 0.2], [2.66, 6.92, 0.06], [8.42, 3.59, 0.19], [-3.09, 3.57, 0.06], [2.7, 9.09, 0.96], [-1.19, 2.5, 0.9], [-3.08, 5.74, 0.96], [2.67, 2.44, 0.91], [0.79, 5.81, 0.9], [6.46, 2.48, 0.9], [4.54, 5.83, 0.96], [0.74, 1.4, 1.67], [-1.14, 4.68, 1.66], [-3.05, 7.96, 1.68], [2.66, 4.67, 1.65], [0.77, 7.99, 1.67], [6.45, 4.69, 1.67], [-4.97, 4.69, 1.74], [-3.08, 5.77, 3.27], [2.66, 2.47, 3.24], [0.76, 5.78, 3.23], [6.46, 2.49, 3.25], [4.56, 5.81, 3.26], [2.66, 9.09, 3.26], [-1.16, 2.49, 3.23], [-4.98, 4.7, 4.08], [0.73, 1.41, 3.99], [-1.14, 4.69, 3.98], [-3.06, 7.97, 4.02], [2.67, 4.67, 3.96], [0.75, 7.98, 3.99], [6.47, 4.69, 3.99], [-5.01, 6.92, 4.83], [0.75, 3.59, 4.78], [-1.15, 6.86, 4.79], [4.58, 3.6, 4.77], [2.64, 6.87, 4.79], [8.36, 3.59, 4.78], [-3.05, 3.59, 4.77], [-1.15, 4.63, 6.39], [-3.08, 8.0, 6.36], [2.68, 4.68, 6.31], [0.73, 7.95, 6.34], [6.54, 4.74, 6.41], [-5.02, 4.73, 6.39], [0.64, 1.46, 6.44], [-3.12, 3.64, 7.01], [-5.03, 6.96, 7.13], [0.8, 3.65, 7.03], [-1.17, 6.87, 7.08], [4.6, 3.6, 7.05], [2.63, 6.85, 7.08], [8.35, 3.5, 7.05], [-3.1, 5.84, 7.82], [2.68, 2.58, 7.92], [0.71, 5.78, 7.92], [6.44, 2.48, 7.88], [4.55, 5.77, 7.86], [2.62, 9.04, 7.9], [-1.43, 2.65, 10.73], [0.71, 3.64, 9.36], [-1.24, 6.93, 9.47], [4.61, 3.62, 9.48], [2.53, 6.74, 9.51], [8.31, 3.57, 9.38], [-3.03, 3.68, 9.27], [-5.15, 7.09, 9.52], [-1.13, 2.48, 8.32], [-3.18, 5.96, 10.07], [2.71, 2.71, 10.2], [0.51, 5.75, 10.18], [6.47, 2.47, 10.14], [4.63, 5.8, 10.13], [2.52, 8.94, 10.18], [-1.49, 5.03, 11.32], [4.58, 1.53, 11.2], [2.42, 3.66, 12.19], [0.5, 7.81, 11.25], [6.49, 4.3, 11.41], [-4.94, 4.71, 10.48], [0.42, 1.59, 12.33], [-4.8, 5.95, 13.26], [-0.76, 2.55, 13.24], [-1.75, 5.34, 13.05], [4.77, 1.56, 13.0], [1.91, 2.2, 13.17], [1.22, 4.75, 13.04], [0.2, 7.65, 13.03], [3.8, 4.43, 13.09], [3.08, 7.12, 13.1], [0.24, -0.01, 13.15], [6.7, 3.84, 13.12], [-3.84, 3.17, 13.26], [-4.94, 4.34, 14.51], [-1.27, 0.98, 14.37], [-2.16, 3.72, 14.21], [-3.1, 6.5, 14.12], [1.74, 0.52, 14.52], [0.68, 3.26, 14.45], [-0.24, 6.01, 14.26], [3.64, 2.63, 14.37], [2.61, 5.48, 14.45], [1.61, 8.18, 14.38], [6.43, 2.08, 14.16], [5.48, 4.8, 14.4], [-3.36, 4.87, 15.56], [0.38, 1.58, 15.62], [-0.57, 4.35, 15.54], [-1.5, 7.06, 15.48], [3.33, 1.01, 15.59], [2.33, 3.78, 15.59], [1.34, 6.56, 15.59], [5.17, 3.18, 15.58], [4.2, 5.97, 15.65], [-6.28, 5.44, 15.65], [7.99, 2.66, 15.58], [-2.47, 2.11, 15.58], [-3.74, 3.2, 16.85], [0.09, -0.07, 16.86], [-0.88, 2.67, 16.81], [-1.82, 5.42, 16.75], [-4.63, 5.97, 16.85], [2.01, 2.14, 16.84], [1.04, 4.91, 16.8], [4.86, 1.55, 16.82], [3.89, 4.34, 16.85], [2.94, 7.11, 16.87], [0.11, 7.64, 16.83], [6.72, 3.75, 16.86], [-2.14, 3.81, 18.04], [1.66, 0.47, 18.06], [0.71, 3.24, 17.99], [-0.2, 6.02, 18.06], [-3.05, 6.52, 18.09], [3.61, 2.62, 18.08], [2.64, 5.42, 18.06], [6.44, 2.12, 18.14], [5.47, 4.85, 18.11], [-4.99, 4.33, 18.1], [1.66, 8.2, 18.11], [-1.25, 1.04, 18.08], [4.31, 6.02, 12.28], [0.46, 1.56, 10.2], [-6.22, 5.45, 12.34], [0.76, 5.29, 12.27]], "top_of_the_easiest_route_A": [[1.0, 1.16, 21.71], [-1.19, 4.04, 21.7], [-3.01, 7.75, 22.14], [2.37, 4.49, 21.7], [0.58, 7.6, 22.14], [6.54, 4.21, 22.14], [-4.98, 4.33, 21.5], [8.43, 3.16, 22.92], [-3.13, 3.18, 22.68], [-4.91, 6.49, 22.68], [0.74, 3.22, 22.9], [-1.25, 6.49, 22.94], [4.56, 3.31, 22.92], [2.63, 6.59, 22.68], [-1.14, 2.09, 23.43], [-3.08, 5.34, 23.52], [2.66, 2.15, 23.44], [0.7, 5.42, 23.44], [6.45, 2.12, 23.49], [4.48, 5.47, 23.52], [2.72, 8.74, 23.53], [-2.5, 2.22, 19.36], [-6.32, 5.46, 19.35], [0.31, 1.66, 19.23], [-0.45, 4.38, 19.2], [-3.35, 4.91, 19.34], [3.21, 0.94, 19.36], [2.29, 3.66, 19.22], [-1.45, 7.04, 19.39], [5.09, 3.2, 19.42], [4.21, 5.91, 19.36], [1.45, 6.53, 19.36], [8.03, 2.76, 19.42], [-0.89, 2.81, 20.39], [-4.71, 5.87, 20.61], [1.9, 2.04, 20.4], [1.16, 4.83, 20.39], [-1.69, 5.34, 20.52], [4.81, 1.48, 20.46], [3.75, 4.26, 20.56], [0.18, 7.63, 20.46], [6.7, 3.86, 20.46], [-3.79, 3.32, 20.61], [3.06, 7.09, 20.62], [0.1, 0.09, 20.56], [-4.92, 6.85, 0.06], [0.77, 3.58, 0.18], [-1.16, 6.83, 0.21], [4.55, 3.63, 0.2], [2.68, 6.92, 0.06], [8.44, 3.59, 0.19], [-3.08, 3.57, 0.06], [2.71, 9.09, 0.96], [-1.17, 2.5, 0.9], [-3.06, 5.74, 0.96], [2.69, 2.43, 0.91], [0.8, 5.81, 0.9], [6.48, 2.49, 0.9], [4.56, 5.83, 0.95], [0.76, 1.4, 1.67], [-1.12, 4.69, 1.66], [-3.04, 7.96, 1.68], [2.67, 4.66, 1.65], [0.78, 7.99, 1.66], [6.46, 4.69, 1.67], [-4.95, 4.69, 1.73], [-3.05, 5.78, 3.26], [2.68, 2.47, 3.24], [0.79, 5.78, 3.22], [6.49, 2.49, 3.24], [4.59, 5.82, 3.26], [2.68, 9.1, 3.26], [-1.14, 2.5, 3.23], [-4.95, 4.71, 4.06], [0.76, 1.42, 4.0], [-1.11, 4.69, 3.98], [-3.03, 7.97, 4.02], [2.7, 4.66, 3.95], [0.78, 7.98, 3.98], [6.49, 4.69, 3.99], [-4.98, 6.93, 4.83], [0.78, 3.6, 4.79], [-1.12, 6.87, 4.79], [4.61, 3.59, 4.78], [2.67, 6.86, 4.76], [8.39, 3.59, 4.78], [-3.02, 3.59, 4.76], [-1.12, 4.63, 6.38], [-3.04, 8.0, 6.35], [2.72, 4.68, 6.3], [0.77, 7.95, 6.32], [6.57, 4.74, 6.4], [-4.97, 4.75, 6.37], [0.67, 1.48, 6.46], [-3.08, 3.65, 7.0], [-4.99, 6.97, 7.13], [0.84, 3.68, 7.05], [-1.13, 6.87, 7.08], [4.63, 3.59, 7.06], [2.69, 6.85, 7.03], [8.37, 3.5, 7.04], [-3.07, 5.84, 7.82], [2.7, 2.59, 7.94], [0.76, 5.81, 7.94], [6.48, 2.48, 7.88], [4.62, 5.76, 7.84], [2.65, 9.05, 7.86], [-1.4, 2.64, 10.73], [0.72, 3.65, 9.38], [-1.19, 6.91, 9.44], [4.63, 3.61, 9.5], [2.72, 6.72, 9.35], [8.36, 3.55, 9.37], [-2.97, 3.67, 9.26], [-5.08, 7.12, 9.54], [-1.09, 2.48, 8.32], [-3.12, 5.96, 10.06], [2.7, 2.75, 10.23], [0.61, 5.78, 10.23], [6.49, 2.47, 10.15], [4.7, 5.78, 10.14], [2.64, 8.93, 10.12], [-1.42, 5.02, 11.33], [4.56, 1.54, 11.21], [2.31, 3.78, 12.21], [0.19, 7.81, 11.4], [6.49, 4.31, 11.41], [-4.86, 4.69, 10.51], [0.42, 1.59, 12.32], [-4.79, 5.96, 13.26], [-0.77, 2.54, 13.24], [-1.76, 5.34, 13.04], [4.76, 1.56, 13.0], [1.9, 2.22, 13.15], [1.16, 4.79, 13.16], [0.14, 7.66, 13.11], [3.77, 4.46, 13.07], [3.07, 7.14, 13.09], [0.24, -0.02, 13.13], [6.68, 3.84, 13.12], [-3.84, 3.18, 13.27], [-4.94, 4.35, 14.51], [-1.28, 0.98, 14.36], [-2.16, 3.71, 14.21], [-3.09, 6.5, 14.14], [1.72, 0.52, 14.53], [0.68, 3.27, 14.45], [-0.2, 5.94, 14.18], [3.62, 2.63, 14.35], [2.59, 5.47, 14.46], [1.62, 8.18, 14.4], [6.39, 2.1, 14.23], [5.46, 4.82, 14.41], [-3.36, 4.87, 15.56], [0.38, 1.57, 15.63], [-0.58, 4.35, 15.54], [-1.5, 7.06, 15.48], [3.32, 1.01, 15.58], [2.32, 3.78, 15.6], [1.33, 6.56, 15.58], [5.16, 3.18, 15.59], [4.2, 5.97, 15.66], [-6.28, 5.44, 15.65], [7.99, 2.66, 15.58], [-2.48, 2.11, 15.58], [-3.74, 3.2, 16.85], [0.08, -0.07, 16.87], [-0.88, 2.67, 16.81], [-1.83, 5.43, 16.75], [-4.64, 5.97, 16.85], [2.01, 2.13, 16.84], [1.03, 4.91, 16.81], [4.84, 1.56, 16.82], [3.9, 4.33, 16.86], [2.94, 7.1, 16.88], [0.1, 7.64, 16.83], [6.72, 3.75, 16.86], [-2.14, 3.81, 18.04], [1.66, 0.47, 18.06], [0.71, 3.24, 17.99], [-0.21, 6.02, 18.06], [-3.05, 6.52, 18.09], [3.61, 2.62, 18.08], [2.64, 5.42, 18.06], [6.43, 2.12, 18.14], [5.47, 4.85, 18.11], [-4.99, 4.33, 18.1], [1.65, 8.2, 18.11], [-1.25, 1.04, 18.08], [4.3, 6.03, 12.28], [0.49, 1.54, 10.2], [-6.19, 5.46, 12.34], [1.64, 7.36, 10.81]]}, "run_times": ["search for forms and paths on the learned potential PET-MAD (193 atoms): 8,330 s on 16 vCPUs (Intel Xeon).", "r²SCAN relaxations of forms, paths and saddles in the DFT code, 9 runs (193 atoms): 11 to 110 s each on one H100.", "force constants on the learned potential PET-MAD, from which DFT's optimiser starts, 6 runs (193 atoms): 112 to 409 s each on 8 vCPUs (AMD EPYC, Intel Xeon).", "search for forms and paths on the learned potential PET-MAD, 9 runs (97 to 193 atoms): 3 to 2,315 s each on 8 vCPUs (AMD EPYC, Intel Xeon).", "r²SCAN single point, with a search for lower electronic states, in the DFT code, 11 runs (193 atoms): 49 to 72 s each on one H100.", "PBEsol stresses of the perfect crystal, for its lattice, in the DFT code (3 atoms): 6 s on 16 vCPUs (AMD EPYC).", "PBEsol single point, with a search for lower electronic states, in the DFT code, 4 runs (193 atoms): 28 to 43 s each on one H100.", "RPBE stresses of the perfect crystal, for its lattice, in the DFT code (3 atoms): 6 s on 16 vCPUs (AMD EPYC).", "RPBE single point, with a search for lower electronic states, in the DFT code, 4 runs (193 atoms): 27 to 47 s each on one H100.", "r²SCAN single point, with a search for lower electronic states, in the DFT code (192 atoms): 2,905 s on 16 vCPUs (Intel Xeon).", "PBEsol single point, with a search for lower electronic states, in the DFT code (192 atoms): 365 s on 16 vCPUs (AMD EPYC).", "RPBE single point, with a search for lower electronic states, in the DFT code (192 atoms): 1,283 s on 16 vCPUs (Intel Xeon).", "r²SCAN relaxations of forms, paths and saddles in the DFT code, 4 runs (97 atoms): 136 to 993 s each on 8 vCPUs (AMD EPYC).", "r²SCAN single point, with a search for lower electronic states, in the DFT code, 5 runs (96 to 97 atoms): 412 to 1,308 s each on 8 vCPUs (AMD EPYC, AMD EPYC 9755, Intel Xeon).", "PBEsol single point, with a search for lower electronic states, in the DFT code, 4 runs (96 to 97 atoms): 225 to 415 s each on 8 vCPUs (AMD EPYC, Intel Xeon).", "RPBE single point, with a search for lower electronic states, in the DFT code, 4 runs (96 to 97 atoms): 290 to 588 s each on 8 vCPUs (AMD EPYC, Intel Xeon)."]}